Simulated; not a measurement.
{"formula": "Ag2P2O7", "space_group": "C2/c", "property": "orbital make-up of the electronic states", "method": {"name": "r²SCAN, with Löwdin's projections of the states", "program": "our DFT code", "known_error": "In our tests on 61 crystals, our DFT code and VASP agreed within 0.05 eV on a centre and 1 point on a share nine times in ten, but another choice of orbitals often changes a share by 10 to 60% of itself, and typically moves a centre by 0.1 eV, or by 0.3 for an early metal's d and 0.7 for a metal's p."}, "notes": ["Our DFT code projects the states on free atoms' orbitals, made orthogonal by Löwdin's method, and our own script averages over energy, so counts and shares are approximate.", "A shell's centre is the mean energy of the middle 80% of its filled states, over all its element's atoms, and its marks are the means around their 10% and 90% points. Its count includes its share of the bonds, so a formally empty shell has one too.", "What a shell has below the lowest energy that is counted, as in the 2s bands of N, O and F, is left out, so its count can be short.", "Energies are from the valence-band top, and states are counted down to −12 eV. A shell may have gaps between its marks, so its centre is a mean and needn't be a level. Weight in a distant band can pull a mark far out, and the centre too.", "The shares of the highest filled and the lowest empty state are means over any states that are degenerate with them. Those within 0.3 eV can differ, since a flatter band nearby can outweigh that state.", "The rest of the states lies in shells that aren't named, such as most elements' outer s, or in no orbital, as between the atoms. Most metals' empty p shells aren't projected on, so their neighbours' counts and shares take in part of that weight.", "The remaining notes are on the crystal's structure and ground state.", "r²SCAN can choose the wrong magnetic order, or give one to a crystal that really has none."], "caution": "The crystal's structure or ground state is in some doubt; see the notes after the results.", "values": {"filled_shells": {"Ag 4d": {"electrons_per_atom": 9.4, "centre_eV": -3.03, "lower_mark_eV": -5.5, "upper_mark_eV": -1.3}, "P 3p": {"electrons_per_atom": 1.1, "centre_eV": -6.06, "lower_mark_eV": -9.3, "upper_mark_eV": -2.6}, "O 2p": {"electrons_per_atom": 5.0, "centre_eV": -3.87, "lower_mark_eV": -7.5, "upper_mark_eV": -1.3}}, "shares_within_0.3_eV_of_the_valence_band_top_percent": {"O 2p": 55, "Ag 4d": 39, "P 3p": 1, "the rest": 5}, "shares_within_0.3_eV_of_the_conduction_band_bottom_percent": {"Ag 4d": 50, "O 2p": 42, "P 3p": 2, "the rest": 6}, "shares_of_the_highest_filled_state_percent": {"O 2p": 57, "Ag 4d": 38, "the rest": 5}, "shares_of_the_lowest_empty_state_percent": {"Ag 4d": 50, "O 2p": 41, "P 3p": 3, "the rest": 6}}, "structure": {"cell": {"a": 13.695, "b": 5.066, "c": 8.607, "beta": 97.22}, "sites": [["Ag", "4a", 0, 0, 0], ["Ag", "4c", 0.25, 0.25, 0], ["P", "8f", 0.1069, 0.3888, 0.2622], ["O", "4e", 0, 0.5317, 0.25], ["O", "8f", 0.1101, 0.2701, 0.0963], ["O", "8f", 0.1117, 0.1819, 0.3896], ["O", "8f", 0.1829, 0.3958, 0.7847]], "relaxed_in": "r²SCAN", "starting_structure": "a guess, made by putting other elements into another crystal's structure, and relaxing or resizing it with learned potentials"}, "ground_state": {"method": "r²SCAN", "program": "our DFT code", "energy_above_hull_meV_per_atom": 0, "magnetic_order": "ferrimagnetic"}, "notes_on_the_results": {"notes": ["The remaining notes are on the crystal's structure and ground state.", "Its opposed Ag moments are equal, as in an antiferromagnet, and it counts as ferrimagnetic only because no symmetry relates their sites.", "Without a U, the gap in r²SCAN of a compound with moments on an open d shell can be several times too narrow."]}, "run_times": {"this_property": ["Our DFT code, r²SCAN single point with density of states (22 atoms, 144 k-points, 1,008-point k-mesh for the density of states, spin-polarised): 90 s on 16 vCPUs (AMD EPYC)."]}}